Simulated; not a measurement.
{"series": "Local modes of Sc_Hf–H_i in polar orthorhombic HfO₂, by charge", "what_changes": "the charge", "about": "These values are gathered from the members' own records, and the series may have further members that aren't given here. A pair of members is compared in the methods that have both. The methods disagree on it if two put it in opposite orders, each by more than any stated margin, and it's otherwise too close to tell if one is within that margin. Signs are counted likewise. A percentage is null where the mean size is within the margin. Agreement between methods doesn't show that they're right.", "quantities": [{"quantity": "the harmonic wavenumber of the highest local vibrational mode of the defect's light atoms and their neighbours, in cm⁻¹", "methods_and_checks": ["Plane-wave PAW DFT in VASP, by finite displacements, in cells of 64 to 224 sites. Each method relaxes the defect itself, on one fixed lattice. A mode counts as local only outside the host's phonon bands, so a defect with none may still vibrate faster than one whose mode lies in a gap between them. Another method's value is for the mode that is highest in r²SCAN, though it may not be that method's own highest. It's r²SCAN's value times their ratio, which may be from a smaller cell or fewer k-points. A small v is a vacancy. For modes of H, r²SCAN passed a check against 43 measured lines, mostly stretches, in Si, Ge, III–V and II–VI compounds and oxides. Taking the anharmonic fundamental where one is given, it was 3.3% off on average and 12% at worst, and its changes between defects in one host were 15% off, with the right sign in all 61 that were over 3%. Ten of those stretches have only a harmonic value, which was 5% too high on average. With the same anharmonic shifts, HSE06 was about 4% off (mostly too high), PBEsol 6% (mostly too low) and RPBE 3%."], "members": [{"member": "-2", "note": "In r²SCAN it lies 99% above the host's phonon bands. The light atom with the largest share is H (98%), which is nearest to Hf at 1.95 Å and Hf at 1.97 Å.", "r²SCAN": 1567.0, "HSE06": 1558.0, "PBEsol": 1508.0, "RPBE": 1559.0}, {"member": "0", "note": "In r²SCAN it lies 360% above the host's phonon bands. The light atom with the largest share is H (94%), which is nearest to O at 0.97 Å and Sc at 2.37 Å.", "r²SCAN": 3621.0, "HSE06": 3694.0, "PBEsol": 3429.0, "RPBE": 3533.0}], "agreement": {"margin": 10.0, "all methods": {"on_each_member's_sign": {"agree": 2, "disagree": 0}, "on_each_pair's_order": {"agree": 1, "disagree": 0}}, "HSE06 against r²SCAN": {"on_each_member's_sign": {"agree": 2, "disagree": 0}, "on_each_pair's_order": {"agree": 1, "disagree": 0}, "mean_difference": 32.0, "mean_absolute_difference_as_percent_of_the_mean_size": 1.6, "mean_absolute_difference_in_changes_between_members_as_percent_of_their_mean_size": 4.0}, "PBEsol against r²SCAN": {"on_each_member's_sign": {"agree": 2, "disagree": 0}, "on_each_pair's_order": {"agree": 1, "disagree": 0}, "mean_difference": -126.0, "mean_absolute_difference_as_percent_of_the_mean_size": 4.8, "mean_absolute_difference_in_changes_between_members_as_percent_of_their_mean_size": 6.5}, "RPBE against r²SCAN": {"on_each_member's_sign": {"agree": 2, "disagree": 0}, "on_each_pair's_order": {"agree": 1, "disagree": 0}, "mean_difference": -48.0, "mean_absolute_difference_as_percent_of_the_mean_size": 1.9, "mean_absolute_difference_in_changes_between_members_as_percent_of_their_mean_size": 3.9}}}]}